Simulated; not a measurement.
{"series": "Selective deposition: Ru(EtCp)(dmpd) [(2,4-dimethylpentadienyl)(ethylcyclopentadienyl)ruthenium] on a layer of BuSH [butanethiol] on each surface", "what_changes": "the surface", "about": "These values are gathered from the members' own records, and the series may have further members that aren't given here. A pair of members is compared in the methods that have both. The methods disagree on it if two put it in opposite orders, each by more than any stated margin, and it's otherwise too close to tell if one is within that margin. Signs are counted likewise. A percentage is null where the mean size is within the margin. Agreement between methods doesn't show that they're right.", "quantities": [{"quantity": "the whole precursor's adsorption energy on the full layer, in eV", "methods_and_checks": ["Plane-wave PAW DFT on slabs in the DFT code. Learned potentials proposed the structures, r²SCAN+rVV10 converged them, and any other method is a single point on those. Energies have no zero-point terms. Each member has the fastest of its searched reactions, by transition-state theory at 250 °C and 10 Pa, so the sort can change along the series. A product can fall back until its by-product leaves, or until a further step uses it up, which is assumed to take a second. An H atom that splits off an arriving molecule on a metal is assumed not to return. The layer is one packing in a small periodic cell, on an ideal slab, and a missing molecule repeats in every cell. A real layer has a range of gaps, and boundaries and dirt, and can spread aside to make room. A co-reactant can also change it, as by hydrolysing a silane's remaining ligands. So these numbers don't say whether a real film grows. No barrier in a layer has been checked against a measurement. Forty cases on layers were searched again, from another seed and with twice the effort. In r²SCAN+rVV10, 76 bound states moved by 0.06 eV on average (5% of the binding), and three were lower by 0.2 to 0.9 eV. 126 reactions' tops moved by 0.15 eV (13% of their mean distance from the gas's level): 12 were lower by 0.2 to 1.3 eV, and 14 higher by 0.2 to 1.0. So the fastest rate at 250 °C moved over a hundredfold on 17 of 75 faces. Both searches share their potentials and their rules for sites, and can miss the same path. These are calculated steps on ideal slabs, and no forecast of whether or where a film grows, even where the methods agree. A rule that we built on such steps called 22 of 50 published cases of selective deposition rightly (44%), where always saying “no selectivity” gets 25."], "members": [{"member": "bare Ru(0001)", "r²SCAN+rVV10": -0.54, "rev-vdW-DF2": -0.44, "optB88-vdW": -0.7}]}, {"quantity": "the energy of the fastest reaction's top on the full layer, from the reactants, in eV"}, {"quantity": "the whole precursor's adsorption energy on the layer with one molecule missing, in eV", "methods_and_checks": ["Plane-wave PAW DFT on slabs in the DFT code. Learned potentials proposed the structures, r²SCAN+rVV10 converged them, and any other method is a single point on those. Energies have no zero-point terms. Each member has the fastest of its searched reactions, by transition-state theory at 250 °C and 10 Pa, so the sort can change along the series. A product can fall back until its by-product leaves, or until a further step uses it up, which is assumed to take a second. An H atom that splits off an arriving molecule on a metal is assumed not to return. The layer is one packing in a small periodic cell, on an ideal slab, and a missing molecule repeats in every cell. A real layer has a range of gaps, and boundaries and dirt, and can spread aside to make room. A co-reactant can also change it, as by hydrolysing a silane's remaining ligands. So these numbers don't say whether a real film grows. No barrier in a layer has been checked against a measurement. Forty cases on layers were searched again, from another seed and with twice the effort. In r²SCAN+rVV10, 76 bound states moved by 0.06 eV on average (5% of the binding), and three were lower by 0.2 to 0.9 eV. 126 reactions' tops moved by 0.15 eV (13% of their mean distance from the gas's level): 12 were lower by 0.2 to 1.3 eV, and 14 higher by 0.2 to 1.0. So the fastest rate at 250 °C moved over a hundredfold on 17 of 75 faces. Both searches share their potentials and their rules for sites, and can miss the same path. These are calculated steps on ideal slabs, and no forecast of whether or where a film grows, even where the methods agree. A rule that we built on such steps called 22 of 50 published cases of selective deposition rightly (44%), where always saying “no selectivity” gets 25."], "members": [{"member": "bare Ru(0001)", "r²SCAN+rVV10": -0.63, "rev-vdW-DF2": -0.55, "optB88-vdW": -0.82}]}, {"quantity": "the energy of the fastest reaction's top on the layer with one molecule missing, from the reactants, in eV"}]}